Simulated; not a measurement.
{"series": "The Σ19 (331)[1-10] symmetric tilt boundary in fluorite crystals", "what_changes": "the crystal", "about": "These values are gathered from the members' own records, and the series may have further members that aren't given here. A pair of members is compared in the methods that have both. The methods disagree on it if two put it in opposite orders, each by more than any stated margin, and it's otherwise too close to tell if one is within that margin. Signs are counted likewise. A percentage is null where the mean size is within the margin. Agreement between methods doesn't show that they're right.", "quantities": [{"quantity": "the boundary's energy, in J/m²", "methods_and_checks": ["DFT at 0 K in the DFT code, on the lowest form that a search with potentials found, but for any that was set aside. r²SCAN relaxed it, and PBEsol and RPBE are single points, scaled to their own bulk volumes. The boundary has the crystal's own composition. The parted faces keep the boundary's repeat, with no larger reconstruction, and may keep part of the boundary. A larger repeat or a further search may find a weaker cut. Our energies of conducting compounds' boundaries have no lab check, as we found no usable measurement."], "members": [{"member": "CoSi2", "note": "So one of another composition may be lower.", "r²SCAN": 0.903, "PBEsol": 0.859, "RPBE": 0.725}, {"member": "NiSi2", "r²SCAN": 0.654, "PBEsol": 0.634, "RPBE": 0.537}], "agreement": {"margin": 0.02, "all methods": {"on_each_member's_sign": {"agree": 2, "disagree": 0}, "on_each_pair's_order": {"agree": 1, "disagree": 0}}, "PBEsol against r²SCAN": {"on_each_member's_sign": {"agree": 2, "disagree": 0}, "on_each_pair's_order": {"agree": 1, "disagree": 0}, "mean_difference": -0.032, "mean_absolute_difference_as_percent_of_the_mean_size": 4.1, "mean_absolute_difference_in_changes_between_members_as_percent_of_their_mean_size": 9.6}, "RPBE against r²SCAN": {"on_each_member's_sign": {"agree": 2, "disagree": 0}, "on_each_pair's_order": {"agree": 1, "disagree": 0}, "mean_difference": -0.148, "mean_absolute_difference_as_percent_of_the_mean_size": 18.9, "mean_absolute_difference_in_changes_between_members_as_percent_of_their_mean_size": 24.5}}}, {"quantity": "the work of separation, in J/m²", "methods_and_checks": ["DFT at 0 K in the DFT code, on the lowest form that a search with potentials found, but for any that was set aside. r²SCAN relaxed it, and PBEsol and RPBE are single points, scaled to their own bulk volumes. The boundary has the crystal's own composition. The parted faces keep the boundary's repeat, with no larger reconstruction, and may keep part of the boundary. A larger repeat or a further search may find a weaker cut. Our energies of conducting compounds' boundaries have no lab check, as we found no usable measurement."], "members": [{"member": "CoSi2", "note": "So one of another composition may be lower.", "r²SCAN": 2.86, "PBEsol": 3.0, "RPBE": 2.23}, {"member": "NiSi2", "r²SCAN": 1.83, "PBEsol": 2.07, "RPBE": 1.42}], "agreement": {"margin": 0.04, "all methods": {"on_each_member's_sign": {"agree": 2, "disagree": 0}, "on_each_pair's_order": {"agree": 1, "disagree": 0}}, "PBEsol against r²SCAN": {"on_each_member's_sign": {"agree": 2, "disagree": 0}, "on_each_pair's_order": {"agree": 1, "disagree": 0}, "mean_difference": 0.19, "mean_absolute_difference_as_percent_of_the_mean_size": 8.1, "mean_absolute_difference_in_changes_between_members_as_percent_of_their_mean_size": 9.7}, "RPBE against r²SCAN": {"on_each_member's_sign": {"agree": 2, "disagree": 0}, "on_each_pair's_order": {"agree": 1, "disagree": 0}, "mean_difference": -0.52, "mean_absolute_difference_as_percent_of_the_mean_size": 22.2, "mean_absolute_difference_in_changes_between_members_as_percent_of_their_mean_size": 21.4}}}, {"quantity": "the excess volume, in Å³/Å²", "methods_and_checks": ["DFT at 0 K in the DFT code, on the lowest form that a search with potentials found, but for any that was set aside. r²SCAN relaxed it, and PBEsol and RPBE are single points, scaled to their own bulk volumes. The boundary has the crystal's own composition. The parted faces keep the boundary's repeat, with no larger reconstruction, and may keep part of the boundary. A larger repeat or a further search may find a weaker cut. Our energies of conducting compounds' boundaries have no lab check, as we found no usable measurement."], "members": [{"member": "CoSi2", "note": "So one of another composition may be lower.", "r²SCAN": 0.1}, {"member": "NiSi2", "r²SCAN": 0.19}]}]}